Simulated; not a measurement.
{"property": "segregation of a dopant, solute or vacancy to a planar fault", "host": "Ru", "host_structure": "fcc", "fault": "intrinsic stacking fault on (1 1 1)", "guest": "interstitial H", "series": ["Interstitials at the intrinsic stacking fault on (1 1 1) in fcc Ru"], "definition": "A segregation energy is that of the cell with the guest at a site, less that with it at the reference, 10.9 Å from the fault's middle. A negative one means that the fault binds the guest.", "method": "r²SCAN in VASP 6.6.1, with plane waves and PAW, in a fixed periodic cell of 132 sites, in which the faults lie 24 Å apart and the guest 9.3 Å from its images. The learned potential PET-MAD, which knows no charge, relaxed 12 starts, in the empty spheres near the fault and far from it. r²SCAN relaxed every atom from 6 starts, among them the potential's lowest forms, with no shake to break a start's symmetry. It took the PAW files Ru and H, and our own optimiser moved the atoms. Any Bader charges are critic2's, on VASP's grid, and any moments are within the PAW spheres. The plane waves had a cutoff of 350 eV, with Gaussian smearing of 0.2 eV, and energies are taken to zero width. It was relaxed on 4×4×1 k-points, and its energy is on 7×7×2. Each final structure was run with and without spin, on the coarser mesh, and the lower state kept. PBEsol and RPBE repeated the main sites as single points on r²SCAN's structures, at 350 and 350 eV. The structures were scaled by 0.993 for PBEsol and 1.009 for RPBE, which brings the pure host to that functional's own volume. There is no spin–orbit coupling, and no vibration or temperature. Neighbours are listed out to 3.27 Å, or to 1.22 times the nearest one's distance if that is more. The clean fault's and the perfect crystal's values are from smaller cells, with their own meshes and cutoffs.", "known_errors": "These segregation energies haven't been checked against measurements. Wider or longer cells, or denser k-meshes, moved the energies of ten substitutional solutes in nonmagnetic elemental metals by 0.005 eV (5%) on average, and at most by 0.02. Larger cells weren't tried in compounds. A search with three times the starts and no symmetry changed one of 13 cases drawn at random, none of them an interstitial, by over 0.01 eV. That was Ni in TiN, by 0.06, which can leave its site in several directions. A metal's expansion is an estimate, corrected by the finer mesh's stress and a guessed stiffness, and can differ by 0.05 Å from its relaxed structure's. Any checks and tests that are quoted were made in another program, our DFT code, on like cells. On six nonmagnetic solutes in metals, the two programs' segregation energies differed on average by 0.005 eV (6%) in r²SCAN, and 0.006 (9%) in PBEsol and RPBE.", "segregation_energy_on_the_lowest_site_found_in_the_fault's_own_layers_eV": {"r2SCAN": 0.147, "PBEsol": 0.148, "RPBE": 0.134}, "agreement": "The methods agree on the sign. They span 0.014, or 10% of their mean size.", "lowest_site_near_the_fault": {"height_ang": -4.33, "segregation_energy_eV": {"r2SCAN": 0.018, "PBEsol": 0.017, "RPBE": 0.015}}, "sites": [{"height_ang": 0.0, "segregation_energy_eV": {"r2SCAN": 0.299}, "r2SCAN": {"neighbours_ang": "6 Ru at 1.913", "bader_charge_e": -0.2, "segregation_on_the_coarser_mesh_eV": 0.315}}, {"height_ang": -2.22, "segregation_energy_eV": {"r2SCAN": 0.147, "PBEsol": 0.148, "RPBE": 0.134}, "r2SCAN": {"neighbours_ang": "3 Ru at 1.903, 3 Ru at 1.969, 1 Ru at 3.224, 3 Ru at 3.261", "bader_charge_e": -0.2, "segregation_on_the_coarser_mesh_eV": 0.163}}, {"height_ang": -2.73, "segregation_energy_eV": {"r2SCAN": 0.458}, "r2SCAN": {"neighbours_ang": "3 Ru at 1.752, 1 Ru at 1.769, 3 Ru at 3.113, 3 Ru at 3.131, 6 Ru at 3.161", "bader_charge_e": -0.2, "segregation_on_the_coarser_mesh_eV": 0.467}}, {"height_ang": -4.33, "segregation_energy_eV": {"r2SCAN": 0.018, "PBEsol": 0.017, "RPBE": 0.015}, "r2SCAN": {"neighbours_ang": "3 Ru at 1.943, 3 Ru at 1.954", "bader_charge_e": -0.2, "segregation_on_the_coarser_mesh_eV": 0.025}}, {"height_ang": -9.23, "segregation_energy_eV": {"r2SCAN": 0.333}, "r2SCAN": {"neighbours_ang": "4 Ru at 1.766, 9 Ru at 3.140, 3 Ru at 3.153", "bader_charge_e": -0.2, "segregation_on_the_coarser_mesh_eV": 0.316}}, {"height_ang": -10.87, "role": "the reference", "stands_at_eV": 0.0, "r2SCAN": {"neighbours_ang": "3 Ru at 1.941, 3 Ru at 1.948", "bader_charge_e": -0.2}}], "relaxation_volume_at_the_reference_from_the_cell's_pressure_r2SCAN_ang3": 2.2, "clean_fault_r2SCAN": {"energy_mJ_per_m2": -605, "expansion_along_the_normal_ang": -0.1, "volume_for_each_site_ang3": 13.51}, "perfect_crystal_r2SCAN": {"space_group": "Fm-3m (225)", "unstrained_cell_to_which_the_indices_refer": {"a_ang": 3.786, "b_ang": 3.786, "c_ang": 3.786, "alpha": 90.0, "beta": 90.0, "gamma": 90.0}, "bulk_modulus_at_fixed_shape_and_sites_GPa": 333}, "structures_r2SCAN": {"about": "The atoms are those nearest the guest, in Å from it, with z along the fault's normal.", "cell_ang": [[8.031, -4.637, 0.0], [0.0, 9.273, 0.0], [0.0, 0.0, 23.945]], "at_a_height_of_-2.22_ang": ["H 0.000 0.000 0.000", "Ru 0.000 1.600 -1.032", "Ru -1.385 -0.800 -1.032", "Ru 1.385 -0.800 -1.032", "Ru -1.361 0.786 1.187", "Ru 1.361 0.786 1.187", "Ru 0.000 -1.571 1.187", "Ru 0.000 0.000 -3.224", "Ru 2.685 1.550 -1.008", "Ru 0.000 -3.101 -1.008", "Ru -2.685 1.550 -1.008", "Ru 0.000 3.097 1.167", "Ru -2.682 -1.549 1.167", "Ru 2.682 -1.549 1.167", "Ru 0.000 1.550 3.281", "Ru -1.343 -0.775 3.281", "Ru 1.343 -0.775 3.281", "Ru -2.678 0.005 -3.208", "Ru -1.343 2.317 -3.208", "Ru 1.343 2.317 -3.208", "Ru 2.678 0.005 -3.208", "Ru -1.335 -2.322 -3.208", "Ru 1.335 -2.322 -3.208", "Ru 1.332 3.863 -0.998", "Ru -4.012 -0.778 -0.998", "Ru -2.680 -3.085 -0.998", "Ru 2.680 -3.085 -0.998", "Ru 4.012 -0.778 -0.998", "Ru -1.332 3.863 -0.998", "Ru 2.678 3.090 1.165"], "at_the_reference": ["H 0.000 0.000 0.000", "Ru 1.375 0.794 1.117", "Ru 0.000 -1.588 1.117", "Ru -1.375 0.794 1.117", "Ru -1.374 -0.793 -1.130", "Ru 0.000 1.586 -1.130", "Ru 1.374 -0.793 -1.130", "Ru -2.684 -1.550 1.091", "Ru 2.684 -1.550 1.091", "Ru 0.000 3.100 1.091", "Ru 2.684 1.550 -1.104", "Ru 0.000 -3.100 -1.104", "Ru -2.684 1.550 -1.104", "Ru 0.000 0.000 3.291", "Ru 0.000 0.000 -3.296", "Ru 2.679 3.087 1.086", "Ru 4.012 0.776 1.086", "Ru -1.334 -3.863 1.086", "Ru 1.334 -3.863 1.086", "Ru -4.012 0.776 1.086", "Ru -2.679 3.087 1.086", "Ru 4.013 -0.775 -1.097", "Ru -2.678 -3.088 -1.097", "Ru -1.335 3.863 -1.097", "Ru 1.335 3.863 -1.097", "Ru 2.678 -3.088 -1.097", "Ru -4.013 -0.775 -1.097", "Ru 1.335 2.322 3.281", "Ru 2.678 -0.005 3.281", "Ru -1.343 -2.317 3.281"]}, "run_times": ["r²SCAN relaxation of the perfect crystal, in VASP (1 atoms): 294 s on 16 vCPUs (AMD EPYC).", "r²SCAN relaxation of a fault, with single points of it and of the perfect crystal, in VASP (11 atoms): 1,839 s on 32 vCPUs (AMD EPYC).", "a search of a guest's sites and forms on the learned potential PET-MAD (132 atoms): 42 s on 16 vCPUs (AMD EPYC).", "r²SCAN runs of the wide cell without a guest, in VASP, 2 runs (132 atoms): 3,750 to 8,462 s each on 32 vCPUs (AMD EPYC).", "r²SCAN relaxation and single point of a guest at one site, in VASP, 6 runs (133 atoms): 4,121 to 5,483 s each on 32 vCPUs (AMD EPYC).", "PBEsol search for the perfect crystal's volume, in VASP (1 atoms): 49 s on 16 vCPUs (AMD EPYC).", "PBEsol single points on r²SCAN's structures, in VASP, 3 runs (133 atoms): 2,268 to 3,041 s each on 32 vCPUs (AMD EPYC).", "RPBE search for the perfect crystal's volume, in VASP (1 atoms): 65 s on 16 vCPUs (AMD EPYC).", "RPBE single points on r²SCAN's structures, in VASP, 3 runs (133 atoms): 2,928 to 3,674 s each on 32 vCPUs (AMD EPYC)."]}